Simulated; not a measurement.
{"series": "Adsorption of water and the alcohols, ROH, on fluorinated monoclinic HfO₂(001), with 7.6 bridging F per nm², beyond DFT", "what_changes": "the group R", "about": "These values are gathered from the members' own records, and the series may have further members that aren't given here. A pair of members is compared in the methods that have both. The methods disagree on it if two put it in opposite orders, each by more than any stated margin, and it's otherwise too close to tell if one is within that margin. Signs are counted likewise. A percentage is null where the mean size is within the margin. Agreement between methods doesn't show that they're right.", "quantities": [{"quantity": "adsorption energy, in eV", "methods_and_checks": ["Plane-wave PAW DFT, with one adsorbate in a periodic slab's cell. A learned potential proposed the poses, r²SCAN+rVV10 relaxed the best, and the other functionals took its lowest structure, which they relaxed again on metals and left as it was elsewhere, so another form may be lower in them. Each value is for the lowest structure found in which the adsorbate stays whole, counted from the clean slab and the free adsorbate, and is negative for binding. A member that reacted in every start, or in effect in its lowest structure, is missing. Reactions weren't searched for and no barrier was calculated, so a member with no remark on a lower product may be only metastable too. Members can also differ in their cell, as each one's coverage shows, and unlike surfaces in their slab's thickness and in how fully they're ended. The methods beyond DFT are single points on r²SCAN+rVV10's structures. The RPA takes the whole slab and PBEsol's orbitals, and rSE adds renormalised single excitations. A CCSD(T)-corrected value is RPA+rSE's on the slab, or failing that r²SCAN+rVV10's, plus CCSD(T)'s difference from it on a capped cluster."], "members": [{"member": "H2O", "note": "0.9 per nm²; O bonded to the surface's Hf at 2.26 Å, hydrogen-bonded; counted from a metastable form of the clean slab; in r²SCAN+rVV10 its class is unchecked against measurements; in RPA+rSE its class is unchecked against measurements", "RPA+rSE": -1.34, "RPA": -1.21, "r²SCAN+rVV10": -1.36, "rev-vdW-DF2": -1.19, "RPBE-D3": -1.02, "HSE06-D3": -1.24, "ωB97M-V": -1.35}, {"member": "EtOH", "note": "0.9 per nm²; O bonded to the surface's Hf at 2.23 Å, hydrogen-bonded; counted from a metastable form of the clean slab; in r²SCAN+rVV10 its class is unchecked against measurements; in RPA+rSE its class is unchecked against measurements", "RPA+rSE": -1.61, "RPA": -1.45, "r²SCAN+rVV10": -1.6, "rev-vdW-DF2": -1.4, "RPBE-D3": -1.26, "HSE06-D3": -1.51, "ωB97M-V": -1.61}], "agreement": {"margin": 0.05, "all methods": {"on_each_member's_sign": {"agree": 2, "disagree": 0}, "on_each_pair's_order": {"agree": 1, "disagree": 0}}, "RPA against RPA+rSE": {"on_each_member's_sign": {"agree": 2, "disagree": 0}, "on_each_pair's_order": {"agree": 1, "disagree": 0}, "mean_difference": 0.145, "mean_absolute_difference_as_percent_of_the_mean_size": 9.8, "mean_absolute_difference_in_changes_between_members_as_percent_of_their_mean_size": 11.1}, "r²SCAN+rVV10 against RPA+rSE": {"on_each_member's_sign": {"agree": 2, "disagree": 0}, "on_each_pair's_order": {"agree": 1, "disagree": 0}, "mean_difference": -0.005, "mean_absolute_difference_as_percent_of_the_mean_size": 1.0, "mean_absolute_difference_in_changes_between_members_as_percent_of_their_mean_size": 11.1}, "rev-vdW-DF2 against RPA+rSE": {"on_each_member's_sign": {"agree": 2, "disagree": 0}, "on_each_pair's_order": {"agree": 1, "disagree": 0}, "mean_difference": 0.18, "mean_absolute_difference_as_percent_of_the_mean_size": 12.2, "mean_absolute_difference_in_changes_between_members_as_percent_of_their_mean_size": 22.2}, "RPBE-D3 against RPA+rSE": {"on_each_member's_sign": {"agree": 2, "disagree": 0}, "on_each_pair's_order": {"agree": 1, "disagree": 0}, "mean_difference": 0.335, "mean_absolute_difference_as_percent_of_the_mean_size": 22.7, "mean_absolute_difference_in_changes_between_members_as_percent_of_their_mean_size": 11.1}, "HSE06-D3 against RPA+rSE": {"on_each_member's_sign": {"agree": 2, "disagree": 0}, "on_each_pair's_order": {"agree": 1, "disagree": 0}, "mean_difference": 0.1, "mean_absolute_difference_as_percent_of_the_mean_size": 6.8, "mean_absolute_difference_in_changes_between_members_as_percent_of_their_mean_size": 0.0}, "ωB97M-V against RPA+rSE": {"on_each_member's_sign": {"agree": 2, "disagree": 0}, "on_each_pair's_order": {"agree": 1, "disagree": 0}, "mean_difference": -0.005, "mean_absolute_difference_as_percent_of_the_mean_size": 0.3, "mean_absolute_difference_in_changes_between_members_as_percent_of_their_mean_size": 3.7}}}]}